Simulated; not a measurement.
{"formula": "Ni6Si5", "space_group": "P2_1/m", "property": "orbital make-up of the electronic states", "method": {"name": "r²SCAN, with Löwdin's projections of the states", "program": "our DFT code", "known_error": "In our tests on 61 crystals, our DFT code and VASP agreed within 0.05 eV on a centre and 1 point on a share nine times in ten, but another choice of orbitals often changes a share by 10 to 60% of itself, and typically moves a centre by 0.1 eV, or by 0.3 for an early metal's d and 0.7 for a metal's p."}, "notes": ["Our DFT code projects the states on free atoms' orbitals, made orthogonal by Löwdin's method, and our own script averages over energy, so counts and shares are approximate.", "A shell's centre is the mean energy of the middle 80% of its filled states, over all its element's atoms, and its marks are the means around their 10% and 90% points. Its count includes its share of the bonds, so a formally empty shell has one too.", "Energies are from the Fermi level, and states are counted down to −12 eV, or −17 for Si 3p. A shell may have gaps between its marks, so its centre is a mean and needn't be a level. Weight in a distant band can pull a mark far out, and the centre too.", "Densities of states are of both spins, and are converged to about 5%, except beside narrow peaks and in dips. Those at the Fermi level are averaged over about 0.1 eV, so beside a steep edge they take in its tail.", "The rest of the states lies in shells that aren't named, such as most elements' outer s, or in no orbital, as between the atoms. Most metals' empty p shells aren't projected on, so their neighbours' counts and shares take in part of that weight."], "structure": {"cell": {"a": 5.739, "b": 3.189, "c": 14.397, "beta": 93.23}, "sites": [["Ni", "2e", 0.0051, 0.25, 0.0659], ["Ni", "2e", 0.3523, 0.25, 0.9515], ["Ni", "2e", 0.5145, 0.25, 0.7797], ["Ni", "2e", 0.6884, 0.25, 0.4951], ["Ni", "2e", 0.7922, 0.25, 0.3182], ["Ni", "2e", 0.8345, 0.25, 0.6688], ["Si", "2e", 0.0648, 0.25, 0.4359], ["Si", "2e", 0.1643, 0.25, 0.2168], ["Si", "2e", 0.444, 0.25, 0.6199], ["Si", "2e", 0.725, 0.25, 0.163], ["Si", "2e", 0.7275, 0.25, 0.9277]], "relaxed_in": "r²SCAN", "starting_structure": "a guess, made by putting other elements into another crystal's structure, and relaxing or resizing it with learned potentials"}, "values": {"filled_shells": {"Ni 3d": {"electrons_per_atom": 8.9, "centre_eV": -2.74, "lower_mark_eV": -4.6, "upper_mark_eV": -1.3}, "Si 3p": {"electrons_per_atom": 2.9, "centre_eV": -4.55, "lower_mark_eV": -8.6, "upper_mark_eV": -1.3}}, "states_at_the_fermi_level_per_eV_per_atom": 0.16, "mean_states_per_eV_per_atom_in_ranges_from_the_fermi_level": {"−1.5 to 0 eV": 0.55, "−0.3 to 0 eV": 0.19, "0 to 0.3 eV": 0.26, "0 to 1.5 eV": 0.3}, "shares_at_the_fermi_level_percent": {"Ni 3d": 50, "Si 3p": 34, "the rest": 15}, "states_at_the_fermi_level_per_eV_per_atom_of_its_element": {"Ni 3d": 0.15, "Si 3p": 0.12}}, "ground_state": {"method": "r²SCAN", "program": "our DFT code", "energy_above_hull_meV_per_atom": 32, "magnetic_order": "none"}, "notes_on_the_results": {"notes": ["Within 1.5 eV of the Fermi level the density of states, per eV and atom and averaged over about 0.1 eV, is highest (1.29) at the lower end of that range. Within 1.5 eV of the Fermi level it is lowest (0.15) at −0.05 eV."]}, "run_times": {"this_property": ["Our DFT code, r²SCAN single point with density of states (22 atoms, 198 k-points, 1,260-point k-mesh for the density of states): 90 s on 16 vCPUs (AMD EPYC)."]}}